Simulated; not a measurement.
{"series": "Adsorption of compounds of Hf on TiN(111), with a full layer of O in the places of the next N", "what_changes": "the ligands", "about": "These values are gathered from the members' own records, and the series may have further members that aren't given here. A pair of members is compared in the methods that have both. The methods disagree on it if two put it in opposite orders, each by more than any stated margin, and it's otherwise too close to tell if one is within that margin. Signs are counted likewise. A percentage is null where the mean size is within the margin. Agreement between methods doesn't show that they're right.", "quantities": [{"quantity": "adsorption energy, in eV", "methods_and_checks": ["Plane-wave PAW DFT, with one adsorbate in a periodic slab's cell. A learned potential proposed the poses, r²SCAN+rVV10 relaxed the best, and the other functionals took its lowest structure, which they relaxed again on metals and left as it was elsewhere, so another form may be lower in them. Each value is for the lowest structure found in which the adsorbate stays whole, counted from the clean slab and the free adsorbate, and is negative for binding. A member that reacted in every start, or in effect in its lowest structure, is missing. Reactions weren't searched for and no barrier was calculated, so a member with no remark on a lower product may be only metastable too. Members can also differ in their cell, as each one's coverage shows, and unlike surfaces in their slab's thickness and in how fully they're ended."], "members": [{"member": "HfF4", "note": "1.1 per nm²; Hf bonded to the surface's O at 2.07 Å, with 1 Hf–F bond much stretched, with 3 Ti–N bonds of the slab opened; the search also met a lower product of a reaction, at -1.79 eV in r²SCAN+rVV10; its class is unchecked against measurements; its own record has a doubt", "r²SCAN+rVV10": -1.1, "vdW-DF2": -1.47}, {"member": "HfCl4", "note": "1.1 per nm²; no bond to the surface; the search also met a lower product of a reaction, at -1.64 eV in r²SCAN+rVV10; its class is unchecked against measurements", "r²SCAN+rVV10": -0.49, "rev-vdW-DF2": -0.4, "vdW-DF2": -0.44}, {"member": "HfBr4", "note": "1.1 per nm²; no bond to the surface; its class is unchecked against measurements", "r²SCAN+rVV10": -0.53, "rev-vdW-DF2": -0.44, "vdW-DF2": -0.48}, {"member": "HfI4", "note": "1.1 per nm²; Hf bonded to the surface's O at 1.99 Å, with 3 Ti–N bonds of the slab opened; the search also met a lower product of a reaction, at -1.78 eV in r²SCAN+rVV10; its class is unchecked against measurements", "r²SCAN+rVV10": -0.66, "rev-vdW-DF2": -0.48, "vdW-DF2": -0.84}, {"member": "Hf(OMe)4", "note": "1.1 per nm²; O bonded to the surface's Ti at 1.87 Å, with 3 Ti–N bonds of the slab opened; counted from the monomer, though its vapour can be largely dimers; the search also met a lower product of a reaction, at -2.52 eV in r²SCAN+rVV10; its class is unchecked against measurements; its own record has a doubt", "r²SCAN+rVV10": -1.6}, {"member": "HfCp2Cl2", "note": "1.1 per nm²; Cl bonded to the surface's Ti at 2.38 Å, with 3 Ti–N bonds of the slab opened; without the slab its periodic images attract it by 0.08 eV in r²SCAN+rVV10; its class is unchecked against measurements", "r²SCAN+rVV10": -0.93, "rev-vdW-DF2": -0.77, "vdW-DF2": -1.39}, {"member": "HfCp2Me2", "note": "1.1 per nm²; C bonded to the surface's Ti at 2.21 Å, with 3 Ti–N bonds of the slab opened; its class is unchecked against measurements", "r²SCAN+rVV10": -0.78, "rev-vdW-DF2": -0.61, "vdW-DF2": -1.07}, {"member": "Hf(OEt)4", "note": "0.7 per nm²; O bonded to the surface's Ti at 1.88 Å, with 3 Ti–N bonds of the slab opened; counted from the monomer, though its vapour can be largely dimers; the search also met a lower product of a reaction, at -2.85 eV in r²SCAN+rVV10; its class is unchecked against measurements", "r²SCAN+rVV10": -1.97, "rev-vdW-DF2": -1.66, "vdW-DF2": -2.25}, {"member": "Hf(MeCp)2Me(OMe)", "note": "0.7 per nm²; O bonded to the surface's Ti at 1.93 Å, with 3 Ti–N bonds of the slab opened; its class is unchecked against measurements", "r²SCAN+rVV10": -1.74, "rev-vdW-DF2": -1.49, "vdW-DF2": -2.1}, {"member": "Hf(NMe2)4", "note": "0.7 per nm²; N bonded to the surface's Ti at 1.99 Å, with 1 Hf–N bond much stretched, with 6 Ti–N bonds of the slab opened; its class is unchecked against measurements; its own record has a doubt", "r²SCAN+rVV10": -2.29, "rev-vdW-DF2": -1.9, "vdW-DF2": -2.76}, {"member": "HfCp(NMe2)3", "note": "0.7 per nm²; N bonded to the surface's Ti at 2.04 Å, with 3 Ti–N bonds of the slab opened; its class is unchecked against measurements", "r²SCAN+rVV10": -2.01, "rev-vdW-DF2": -1.73, "vdW-DF2": -2.23}, {"member": "Hf(OiPr)4", "note": "0.7 per nm²; O bonded to the surface's Ti at 1.89 Å, with 3 Ti–N bonds of the slab opened; counted from the monomer, though its vapour can be largely dimers; the search also met a lower product of a reaction, at -2.95 eV in r²SCAN+rVV10; its class is unchecked against measurements", "r²SCAN+rVV10": -2.08, "rev-vdW-DF2": -1.79, "vdW-DF2": -2.39}, {"member": "Hf(NEtMe)4", "note": "0.7 per nm²; N bonded to the surface's Ti at 2.04 Å, with 3 Ti–N bonds of the slab opened; its class is unchecked against measurements", "r²SCAN+rVV10": -2.08, "rev-vdW-DF2": -1.8, "vdW-DF2": -2.35}, {"member": "Hf(OtBu)4", "note": "0.7 per nm²; O bonded to the surface's Ti at 2.01 Å, with 3 Ti–N bonds of the slab opened; its class is unchecked against measurements", "r²SCAN+rVV10": -1.51, "rev-vdW-DF2": -1.21, "vdW-DF2": -1.88}, {"member": "Hf(NEt2)4", "note": "0.7 per nm²; N bonded to the surface's Ti at 2.03 Å, with 3 Ti–N bonds of the slab opened; its class is unchecked against measurements", "r²SCAN+rVV10": -2.07, "rev-vdW-DF2": -1.78, "vdW-DF2": -2.33}], "agreement": {"margin": 0.05, "all methods": {"on_each_member's_sign": {"agree": 14, "disagree": 0}, "on_each_pair's_order": {"agree": 84, "disagree": 0, "too_close_to_tell": 7}}, "vdW-DF2 against r²SCAN+rVV10": {"on_each_member's_sign": {"agree": 14, "disagree": 0}, "on_each_pair's_order": {"agree": 86, "disagree": 0, "too_close_to_tell": 5}, "mean_difference": -0.267, "mean_absolute_difference_as_percent_of_the_mean_size": 19.5, "mean_absolute_difference_in_changes_between_members_as_percent_of_their_mean_size": 22.4}, "rev-vdW-DF2 against r²SCAN+rVV10": {"on_each_member's_sign": {"agree": 13, "disagree": 0}, "on_each_pair's_order": {"agree": 71, "disagree": 0, "too_close_to_tell": 7}, "mean_difference": 0.237, "mean_absolute_difference_as_percent_of_the_mean_size": 16.1, "mean_absolute_difference_in_changes_between_members_as_percent_of_their_mean_size": 13.2}}}]}